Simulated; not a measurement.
{"film": "amorphous In–Ga–Zn oxide (In:Ga:Zn = 2:1:2)", "defect": "one H in an oxygen vacancy", "series": "Single H atoms in oxygen vacancies in amorphous In–Ga–Zn oxide (In:Ga:Zn = 2:1:2), from site to site", "method": "Plane-wave PAW DFT in our DFT code, at the one k-point (¼, ¼, ¼) and at the film's own fixed lattice. r²SCAN found the structures, with the middle of a smooth cutoff at 330 eV in the searches and then at 540 eV. HSE06, DD-PBE0 and HISS are single points at those structures, at 510 eV. DD-PBE0 has 1/ε∞ = 0.265 of exact exchange, by the film's calculated ε∞, and HISS is a double range-separated hybrid. An even number of electrons was relaxed without spin, and then tested for a lower magnetic state in r²SCAN, but in the hybrids only at saddles with a narrow gap. \"HSE06, relaxed\" is no single point, but has each structure converged again in HSE06. At each charge DFT relaxed starting structures about the site, and for a full shell that stayed there a learned potential proposed more. The lowest form at the site was taken, which needn't be the lowest in the cell. Where hops were searched, it then settled, step by step, into any lower minimum that it reaches with its electrons kept, either over less than 0.2 eV or, if that minimum is no hop away, by a way no higher than its lowest hop. Values are for the settled form unless they say otherwise. Only forms with the H on metal were searched, and a hydroxyl beside trapped electrons may lie lower. Further electrons count as the defect's if a metal within 4.2 Å of the H has a good share of them, so their trap may be a new bond beside it. Some starts at −1 moved metals or an O by 1 to 3 Å to make room for one, and how fast such a form arises is unknown. The learned potential followed up only the first round of those starts, and only where that gave a new or lower form. A hop moves an O or H by over 1.5 Å to another site, or changes what an H is bonded to. It keeps any trapped electrons at every minimum and saddle on its way, and in r²SCAN has a barrier back of at least 0.15 eV. Its barrier is r²SCAN's highest saddle over the start, with no zero-point energy or correction for images. Where it has several, those within 0.1 eV of that one were tested too, and some lower ones, as where its prefactor is large. Its rate adds the waiting time over any of them that lengthens the wait by a quarter or more in some method. An untested one may still be the slowest. A rate is along that one way, and counts no time in any minimum but the start. A hop's end may fall further. A single hop may be undone, so these aren't the activation energies of diffusion. Climbing-image nudged elastic bands (NEBs) ran towards the likeliest neighbouring minima. A saddle was sought at each hump, and any that converged was relaxed down both sides, until saddles, or NEBs with no hump, joined the two ends, or a few rounds had run. The lowest hops found are given, with each sort of end in turn. Rates are from harmonic transition-state theory with quantum modes and no thermal expansion, times Skodje and Truhlar's tunnelling factor for a parabolic barrier. A prefactor is one saddle's rate divided by exp(−barrier/kT), so it includes the zero-point energy, which the barrier leaves out. Every method's rate has r²SCAN's prefactor, in which any other mode within 15 cm⁻¹ of zero counts as 15. The modes are the whole cell's, at the lower cutoff. Structures and charges are r²SCAN's. In, Ga and Zn count as bonded to O within 2.65, 2.35 and 2.5 Å, and to H within 2.45, 2.2 and 2.25. A bond to O is broken or made if it passes that by 0.15 Å on both sides. Coordinates are in Å from the O, the vacant site, the H or the middle of two H.", "film's_making": "The film is modelled by 7 cubic, periodic and stoichiometric cells of 161 atoms, with no surface and no hydrogen of their own. A learned potential cooled each from a melt, at 10 K/ps from 1,900 to 700 K, at no pressure. 1 more of this film's cells was dropped for beginning to crystallise. r²SCAN relaxed the cells to zero pressure, though a cube keeps a shear stress of about 1 GPa, and aged them: it put a vacancy (neutral, and +2) or a proton at each O, or a hydride beside each metal atom, relaxed, undid that and relaxed again, and kept any form that was over 0.04 eV lower with no O–O or metal–metal bond. A wider search can still find lower ones. A sputtered or ALD film isn't made so, and its structure may differ.", "known_errors": "At 34 sites r²SCAN's search was repeated with twice the effort and another seed. Of their 50 lowest barriers, 37 stayed within 0.05 eV. The rest moved by a median of 24%, and three several-fold, mostly as the defect began in another form. At the full cutoff and with opposite finite differences, 12 hops' r²SCAN prefactors moved by 0.08 of a decade (root mean square; 20%), but the harmonic approximation itself wasn't tested. Converged again in cells eight times as large, in r²SCAN at the lower cutoff, 61 barriers moved by 0.10 eV (root mean square; 12% of their mean), and most where the defect rearranges the film widely. Nine more had saddles whose filled level lay over r²SCAN's conduction edge or within 0.3 eV of it, and at least four of those ionised. Even with their electrons kept at the defect, the nine fell by 25% on average (17% in HSE06 at those structures), and two by over 75%. At the same structures, 31 r²SCAN barriers differed in VASP by 0.05 eV (root mean square; 6%). Against the RPA at the same structures, 36 barriers of defects with H were on average 12% lower in r²SCAN, and 7 to 8% in HSE06 and DD-PBE0, while HISS's scattered by 12%. For 24 of bare vacancies, the root mean square difference was 5% in HSE06 and DD-PBE0, 10% in r²SCAN and 14% in HISS.", "lab_check": "We found no measured barrier or rate that is known to be this defect's, so these values are unchecked. Models of films' anneals and transistors' drift that were built on like calculations have missed their tests against measurements.", "cell": {"atoms": "In28 Ga14 Zn28 O91", "side_Å": 12.62, "film's_density_g/cm³": 6.03}, "site": "cell 3, site 140 (In2Zn2), an O that was chosen at random, apart from its cell's others", "charges": [{"charge": "+1", "start": {"vacant_O_site_in_the_perfect_film": {"its_metals_(and_how_many_O_each_has)": "Zn at 1.93 Å (4 O), Zn at 1.93 Å (4 O), In at 2.16 Å (6 O), In at 2.22 Å (6 O)", "Bader_charge_e": -1.28, "electron's_potential_energy_over_the_mean_at_O_eV": -0.21}, "hydrogen_is": "H on metal", "hydrogen": [{"nearest_O_Å": 2.642, "its_metals": "Zn at 1.72 Å (3 O), Zn at 1.72 Å (3 O), In at 2.34 Å (5 O)", "Bader_charge_e": -0.47}]}, "search": "36 relaxations at neighbouring places, 20 NEBs and 24 saddles", "hops": [{"hop": "from H on metal to a hydroxyl", "saddles_on_the_way": 1, "H_moves_Å": [2.58], "film's_change": {"furthest_move": "Zn by 0.92 Å", "move_over_0.5_Å": "1 Zn and 1 O", "bonds_broken": "2 In–O and 1 Zn–O", "bonds_made": "2 Zn–O"}, "saddle": {"its_unstable_mode_moves_most": "H", "hydrogen": [{"nearest_O_Å": 1.499, "its_metals": "Zn at 1.81 Å (3 O), Zn at 1.83 Å (3 O)", "Bader_charge_e": -0.06}], "atoms_within_3.5_Å_of_the_moving_H_xyz": "H 0.00 0.00 0.00; O -1.34 -0.57 -0.36; Zn 1.52 -0.47 0.85; Zn 0.43 1.46 -1.02; O -1.12 2.21 0.10; O 0.39 -1.87 1.68; O -0.08 0.18 -2.55; Zn -2.44 0.58 0.68; Zn 1.38 -1.11 -2.18; In -1.31 -2.43 0.57; O 2.73 -0.95 -0.66; O -1.63 0.56 2.55; In -0.37 2.21 2.15; Zn -0.20 -0.77 3.13; In -2.14 -0.40 -2.45; O 0.64 -2.87 -1.69", "imaginary_wavenumber_cm⁻¹": 1189}, "end": {"hydrogen_is": "a hydroxyl", "hydrogen": [{"nearest_O_Å": 0.972, "next_O_Å": 1.85, "between_those_O_Å": 2.57, "nearest_O's_metals": "Zn at 1.95 Å (4 O), In at 2.14 Å (5 O), In at 2.29 Å (5 O)", "Bader_charge_e": 0.58}], "trapped_electrons": {"of_the_highest_filled_level": "Zn with 3 O has 16% (and gains 0.44 e), Zn with 3 O has 13% (and gains 0.38 e), In with 5 O has 8% (and gains 0.32 e)", "closest_of_those_metals": "Zn–In at 2.81 Å, against 3.51 in the perfect film"}}, "end_over_the_start_eV": {"r²SCAN": 0.31, "HSE06": 0.17, "DD-PBE0": 0.19, "HISS": 0.41}, "barrier_eV": {"r²SCAN": 1.48, "HSE06": 1.54, "DD-PBE0": 1.58, "HISS": 1.87, "HSE06, relaxed": 1.52}, "barrier's_range_across_methods": {"eV": 0.39, "percent_of_their_mean": 24}, "zero-point_change_eV": -0.09, "rates": {"100 °C": {"prefactor_THz": 910.0, "log10_of_the_rate_per_second": {"r²SCAN": -5.1, "HSE06": -5.9, "DD-PBE0": -6.4, "HISS": -10.3, "HSE06, relaxed": -5.6}, "range_in_decades": 5.3, "H's_rate_over_D's": 3.1}, "250 °C": {"prefactor_THz": 330.0, "log10_of_the_rate_per_second": {"r²SCAN": 0.2, "HSE06": -0.3, "DD-PBE0": -0.7, "HISS": -3.5, "HSE06, relaxed": -0.2}, "range_in_decades": 3.8, "H's_rate_over_D's": 2.0}, "400 °C": {"prefactor_THz": 230.0, "log10_of_the_rate_per_second": {"r²SCAN": 3.3, "HSE06": 2.8, "DD-PBE0": 2.5, "HISS": 0.3, "HSE06, relaxed": 3.0}, "range_in_decades": 2.9, "H's_rate_over_D's": 1.7}}, "notes": ["At the end, relaxing in HSE06 led to another structure, with a move of 0.9 Å, so that has no value."]}, {"hop": "from H on metal to a hydroxyl", "saddles_on_the_way": 1, "H_moves_Å": [3.09], "film's_change": {"furthest_move": "In by 0.42 Å"}, "saddle": {"its_unstable_mode_moves_most": "H", "hydrogen": [{"nearest_O_Å": 1.514, "its_metals": "Zn at 1.70 Å (3 O), In at 2.15 Å (5 O)", "Bader_charge_e": -0.04}], "atoms_within_3.5_Å_of_the_moving_H_xyz": "H 0.00 0.00 0.00; O 0.48 1.35 -0.48; Zn -1.16 -1.23 0.19; In 1.47 0.75 1.38; O 1.30 -0.94 -2.06; Ga 1.90 0.81 -1.62; O -2.40 0.10 1.17; O 2.96 0.12 -0.10; O -1.33 -2.04 -1.72; Zn -0.45 -0.92 -3.05; Zn 0.50 -2.67 1.84; O 0.10 1.35 3.03; O 1.55 -3.01 0.25; Ga -2.81 1.82 0.57; Zn -0.44 3.19 -1.12; Zn 0.22 -3.20 -1.31; O -2.28 2.36 -1.13", "imaginary_wavenumber_cm⁻¹": 1096}, "end": {"hydrogen_is": "a hydroxyl", "hydrogen": [{"nearest_O_Å": 0.97, "next_O_Å": 2.38, "between_those_O_Å": 2.89, "nearest_O's_metals": "Ga at 1.93 Å (5 O), Zn at 2.20 Å (5 O), In at 2.47 Å (5 O)", "Bader_charge_e": 0.57}], "trapped_electrons": {"of_the_highest_filled_level": "Zn with 3 O has 15% (and gains 0.46 e), Zn with 3 O has 13% (and gains 0.33 e), In with 5 O has 12% (and gains 0.42 e)", "closest_of_those_metals": "Zn–Zn at 2.53 Å, against 3.05 in the perfect film"}}, "end_over_the_start_eV": {"r²SCAN": -0.1, "HSE06": -0.15, "DD-PBE0": -0.14, "HISS": -0.05, "HSE06, relaxed": -0.16}, "barrier_eV": {"r²SCAN": 1.52, "HSE06": 1.68, "DD-PBE0": 1.72, "HISS": 1.97, "HSE06, relaxed": 1.67}, "barrier's_range_across_methods": {"eV": 0.44, "percent_of_their_mean": 26}, "zero-point_change_eV": -0.07, "rates": {"100 °C": {"prefactor_THz": 310.0, "log10_of_the_rate_per_second": {"r²SCAN": -6.1, "HSE06": -8.2, "DD-PBE0": -8.8, "HISS": -12.1, "HSE06, relaxed": -8.1}, "range_in_decades": 6.0, "H's_rate_over_D's": 2.9}, "250 °C": {"prefactor_THz": 140.0, "log10_of_the_rate_per_second": {"r²SCAN": -0.6, "HSE06": -2.1, "DD-PBE0": -2.5, "HISS": -4.8, "HSE06, relaxed": -2.0}, "range_in_decades": 4.3, "H's_rate_over_D's": 2.0}, "400 °C": {"prefactor_THz": 98.0, "log10_of_the_rate_per_second": {"r²SCAN": 2.6, "HSE06": 1.4, "DD-PBE0": 1.1, "HISS": -0.7, "HSE06, relaxed": 1.5}, "range_in_decades": 3.3, "H's_rate_over_D's": 1.7}}}, {"hop": "from H on metal to a hydroxyl", "saddles_on_the_way": 1, "H_moves_Å": [1.81], "film's_change": {"furthest_move": "Zn by 0.45 Å", "bonds_broken": "1 Zn–O"}, "saddle": {"its_unstable_mode_moves_most": "H", "hydrogen": [{"nearest_O_Å": 1.34, "next_O_Å": 2.85, "between_those_O_Å": 2.99, "nearest_O's_metals": "Ga at 1.88 Å (4 O), Zn at 2.05 Å (4 O), Zn at 2.11 Å (4 O), Zn at 2.33 Å (3 O)", "its_metals": "Zn at 1.70 Å (3 O), Zn at 1.95 Å (3 O)", "Bader_charge_e": 0.03}], "atoms_within_3.5_Å_of_the_moving_H_xyz": "H 0.00 0.00 0.00; O 0.86 -0.95 -0.38; Zn -0.42 -0.60 1.54; Zn -1.82 0.66 -0.25; Zn -0.53 -1.27 -1.93; Zn 2.58 0.15 -0.63; O 0.56 1.05 -2.59; In 0.67 2.71 0.80; O -2.04 -0.02 -2.17; Ga 1.32 -2.67 0.22; O 1.06 -1.17 2.65; O 2.22 2.10 -0.63; O -1.61 -1.93 2.15; O 1.60 1.65 2.45; O -3.37 -0.65 0.00; O -1.27 -2.95 -1.31", "imaginary_wavenumber_cm⁻¹": 1312}, "end": {"hydrogen_is": "a hydroxyl", "hydrogen": [{"nearest_O_Å": 0.988, "next_O_Å": 2.83, "between_those_O_Å": 3.1, "nearest_O's_metals": "Ga at 1.90 Å (4 O), Zn at 2.12 Å (4 O), Zn at 2.16 Å (4 O)", "Bader_charge_e": 0.5}], "trapped_electrons": {"of_the_highest_filled_level": "Zn with 3 O has 15% (and gains 0.44 e), Zn with 3 O has 15% (and gains 0.59 e)", "closest_of_those_metals": "Zn–Zn at 2.50 Å, against 3.05 in the perfect film"}}, "end_over_the_start_eV": {"r²SCAN": 1.11, "HSE06": 1.12, "DD-PBE0": 1.15, "HISS": 1.35, "HSE06, relaxed": 1.11}, "barrier_eV": {"r²SCAN": 1.61, "HSE06": 1.69, "DD-PBE0": 1.73, "HISS": 1.95, "HSE06, relaxed": 1.69}, "barrier's_range_across_methods": {"eV": 0.34, "percent_of_their_mean": 20}, "zero-point_change_eV": -0.08, "rates": {"100 °C": {"prefactor_THz": 640.0, "log10_of_the_rate_per_second": {"r²SCAN": -6.9, "HSE06": -8.1, "DD-PBE0": -8.5, "HISS": -11.5, "HSE06, relaxed": -8.0}, "range_in_decades": 4.6, "H's_rate_over_D's": 3.8}, "250 °C": {"prefactor_THz": 210.0, "log10_of_the_rate_per_second": {"r²SCAN": -1.2, "HSE06": -2.0, "DD-PBE0": -2.3, "HISS": -4.5, "HSE06, relaxed": -1.9}, "range_in_decades": 3.3, "H's_rate_over_D's": 2.1}, "400 °C": {"prefactor_THz": 140.0, "log10_of_the_rate_per_second": {"r²SCAN": 2.1, "HSE06": 1.5, "DD-PBE0": 1.2, "HISS": -0.5, "HSE06, relaxed": 1.5}, "range_in_decades": 2.6, "H's_rate_over_D's": 1.8}}}]}], "note_on_the_runs": "A run of rough relaxations has up to four, with the time of all and the steps of the longest.", "run_times": ["rough r²SCAN relaxations of a search, in our DFT code, 9 runs (161 atoms): 325 to 542 s each on 8 vCPUs (AMD EPYC).", "rough r²SCAN bands, with their saddles and descents, in our DFT code, 20 runs (161 atoms): 120 to 2,130 s each on 8 vCPUs (AMD EPYC).", "r²SCAN saddle search and single point, in our DFT code, 3 runs (161 atoms): 233 to 292 s each on 8 vCPUs (AMD EPYC).", "single points in HSE06, DD-PBE0, HISS, with the search for lower states, in our DFT code, 6 runs (161 atoms): 36 to 57 s each on one H200.", "HSE06 saddle search and single point, in our DFT code, 3 runs (161 atoms): 34 to 36 s each on one H200.", "r²SCAN relaxation and single point, in our DFT code, 3 runs (161 atoms): 208 to 296 s each on 8 vCPUs (AMD EPYC).", "HSE06 relaxation and single point, in our DFT code, 3 runs (161 atoms): 23 to 27 s each on one H200.", "the whole cell's rough r²SCAN force constants, by finite differences, in our DFT code, 4 runs (161 atoms): 151 to 173 s each on one H200."]}